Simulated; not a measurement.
{"formula": "Ac2GeBr2", "space_group": "R-3m", "property": "band gap", "method": {"name": "HSE06, without phonons or spin–orbit coupling, but for the values that name the coupling", "program": "dft", "known_error": "In our tests on 27 semiconductors to which it gave under 1 eV, HSE06 missed the measured gap by 0.2 eV on average."}, "notes": ["The change that spin–orbit coupling makes to the gap is from HSE06 made self-consistent with it.", "In our tests on 16 gaps under 4 eV, HSE06 with the coupling was 0.2 eV narrower than measured on average, and it can be 1 eV narrower in an ionic crystal.", "Coordinates of k are in the reciprocal axes of the conventional cell."], "values": {"band_gap_eV": 0.93, "gap_type": "indirect", "valence_top_at": "Γ", "conduction_bottom_at": "zone-boundary point k = (0, 0.5, 1)", "least_direct_gap_eV": 0.96, "least_direct_gap_at": "zone-boundary point k = (0, 0.5, 1)", "band_gap_with_spin_orbit_eV": 0.86, "least_direct_gap_with_spin_orbit_eV": 0.9}, "structure": {"cell": {"a": 4.602, "c": 30.03}, "sites": [["Ac", "6c", 0, 0, 0.3915], ["Ge", "3a", 0, 0, 0], ["Br", "6c", 0, 0, 0.2153]], "relaxed_in": "r²SCAN+rVV10", "starting_structure": "a guess, made by putting other elements into a structure that a learned potential had relaxed, and scaling its cell"}, "ground_state": {"method": "r²SCAN+rVV10", "program": "dft", "energy_above_hull_meV_per_atom": 6, "band_gap_eV": 0.71, "band_gap_with_spin_orbit_eV": 0.65, "magnetic_order": "none"}, "notes_on_the_results": {"notes": ["The remaining notes are on the crystal's structure and ground state.", "The crystal lies 6 meV per atom above another structure of this formula, one built by analogy with a form of Gd₂GeBr₂, in space group P-3m1."]}, "run_times": {"this_property": ["HSE06 single point with band energies, 2 runs (5 atoms, bands at 2 k-points): 17 s (25 k-points) and 42 s (100 k-points) on 16 vCPUs (Intel Xeon).", "HSE06+SOC single point with band energies (5 atoms, 25 k-points, bands at 2 k-points): 3.2 min on 32 vCPUs (Intel Xeon).", "Together these used 2.0 vCPU-hours."]}}